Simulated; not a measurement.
{"formula": "La3Pd4Pt2Si6", "space_group": "P4mm", "property": "orbital make-up of the electronic states", "method": {"name": "r²SCAN, with Löwdin's projections of the states", "program": "our DFT code", "known_error": "In our tests on 61 crystals, our DFT code and VASP agreed within 0.05 eV on a centre and 1 point on a share nine times in ten, but another choice of orbitals often changes a share by 10 to 60% of itself, and typically moves a centre by 0.1 eV, or by 0.3 for an early metal's d and 0.7 for a metal's p."}, "notes": ["Our DFT code projects the states on free atoms' orbitals, made orthogonal by Löwdin's method, and our own script averages over energy, so counts and shares are approximate.", "A shell's centre is the mean energy of the middle 80% of its filled states, over all its element's atoms, and its marks are the means around their 10% and 90% points. Its count includes its share of the bonds, so a formally empty shell has one too.", "Energies are from the Fermi level, and states are counted down to −12 eV, or −17 for La 5d and Si 3p. A shell may have gaps between its marks, so its centre is a mean and needn't be a level. Weight in a distant band can pull a mark far out, and the centre too.", "Densities of states are of both spins, and are converged to about 5%, except beside narrow peaks and in dips. Those at the Fermi level are averaged over about 0.1 eV, so beside a steep edge they take in its tail.", "The rest of the states lies in shells that aren't named, such as most elements' outer s, or in no orbital, as between the atoms. Most metals' empty p shells aren't projected on, so their neighbours' counts and shares take in part of that weight.", "The d shell of La is wide enough to take in part of the neighbours' states, so its weight in the filled states and at the Fermi level can be too high.", "The f shell of La is empty in the free atom, so its count is mixed in from other states, and its weight in the filled states and at the Fermi level depends much on the projection.", "These states are calculated without spin–orbit coupling, which would split Pt 5d."], "structure": {"cell": {"a": 4.304, "c": 29.699}, "sites": [["La", "1a", 0, 0, 0], ["La", "1a", 0, 0, 0.3325], ["La", "1a", 0, 0, 0.6662], ["La", "1b", 0.5, 0.5, 0.1632], ["La", "1b", 0.5, 0.5, 0.4961], ["La", "1b", 0.5, 0.5, 0.8297], ["Pd", "1a", 0, 0, 0.4544], ["Pd", "1a", 0, 0, 0.7881], ["Pd", "2c", 0.5, 0, 0.2479], ["Pd", "2c", 0.5, 0, 0.5816], ["Pd", "2c", 0.5, 0, 0.9152], ["Pt", "1a", 0, 0, 0.1214], ["Pt", "1b", 0.5, 0.5, 0.0417], ["Pt", "1b", 0.5, 0.5, 0.3743], ["Pt", "1b", 0.5, 0.5, 0.7079], ["Si", "1a", 0, 0, 0.205], ["Si", "1a", 0, 0, 0.539], ["Si", "1a", 0, 0, 0.8727], ["Si", "1b", 0.5, 0.5, 0.2909], ["Si", "1b", 0.5, 0.5, 0.6245], ["Si", "1b", 0.5, 0.5, 0.9581], ["Si", "2c", 0.5, 0, 0.0816], ["Si", "2c", 0.5, 0, 0.4144], ["Si", "2c", 0.5, 0, 0.7481]], "relaxed_in": "r²SCAN", "starting_structure": "a guess, made by putting other elements into another crystal's structure, and relaxing or resizing it with learned potentials"}, "values": {"filled_shells": {"La 5d": {"electrons_per_atom": 2.2, "centre_eV": -2.75, "lower_mark_eV": -7.9, "upper_mark_eV": -0.3}, "La 4f": {"electrons_per_atom": 0.2, "centre_eV": -2.22, "lower_mark_eV": -5.9, "upper_mark_eV": -0.3}, "Pd 4d": {"electrons_per_atom": 9.2, "centre_eV": -3.84, "lower_mark_eV": -5.5, "upper_mark_eV": -2.1}, "Pt 5d": {"electrons_per_atom": 8.9, "centre_eV": -4.44, "lower_mark_eV": -6.4, "upper_mark_eV": -2.4}, "Si 3p": {"electrons_per_atom": 2.8, "centre_eV": -3.46, "lower_mark_eV": -6.9, "upper_mark_eV": -0.6}}, "states_at_the_fermi_level_per_eV_per_atom": 0.49, "mean_states_per_eV_per_atom_in_ranges_from_the_fermi_level": {"−1.5 to 0 eV": 0.54, "−0.3 to 0 eV": 0.49, "0 to 0.3 eV": 0.45, "0 to 1.5 eV": 0.34}, "shares_at_the_fermi_level_percent": {"Si 3p": 36, "La 5d": 29, "Pd 4d": 17, "Pt 5d": 5, "La 4f": 4, "the rest": 10}, "states_at_the_fermi_level_per_eV_per_atom_of_its_element": {"La 5d": 0.72, "La 4f": 0.086, "Pd 4d": 0.31, "Pt 5d": 0.18, "Si 3p": 0.44}}, "ground_state": {"method": "r²SCAN", "program": "our DFT code", "energy_above_hull_meV_per_atom": 9, "magnetic_order": "none"}, "notes_on_the_results": {"notes": ["Within 1.5 eV of the Fermi level the density of states, per eV and atom and averaged over about 0.1 eV, is highest (0.70) at −0.75 eV. It stays above half of that from −2.23 to +0.47 eV, which reaches beyond those 1.5 eV. Within 1.5 eV of the Fermi level it is lowest (0.23) at +1.40 eV."]}, "run_times": {"this_property": ["Our DFT code, r²SCAN single point with density of states (30 atoms, 192 k-points, 675-point k-mesh for the density of states): 4.7 min on 16 vCPUs (Intel Xeon)."]}}